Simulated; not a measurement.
{"material": "R-3m PtTe(0001) on I4/mmm SrO₂(001)", "family": "metals on semiconductors and insulators", "design": {"substrate": "SrO2", "film": "PtTe", "fit": 1}, "method": "One abrupt interface between two stoichiometric slabs in vacuum, at 0 K, with the film strained to the substrate. Indices are on the axes of each space group's standard setting. Each crystal was relaxed beforehand in r²SCAN+rVV10 in VASP. The learned potential PET-MAD ranked its faces and endings, and with D3 chose the arrangement, and but for magnetic metals and some other magnets set the film's thinning and inner displacements and each slab's far face, which DFT holds as they are. r²SCAN+rVV10 in our DFT code (PAW, 480 eV, dipole correction) relaxed up to 6 Å on each side of the interface, and the same atoms of each slab alone, for up to three pairs of endings. The values are those of the pair with the highest work of separation less the cost of its two cuts, which is the potential's less what the bare slabs gain in DFT. Band edges are those of the unstrained bulk crystals in HSE06, plus any spin–orbit shift from r²SCAN in VASP, lined up by the atoms' potentials in each slab's middle, and followed to the interface along any field there.", "check_against_measurements": {"summary": "The barriers were compared with published measurements on 249 pairs, whatever face was measured and with a pair's two barriers related by its measured gap, and were 0.45 eV off for electrons and 0.53 for holes (root mean square), with the largest misses on wide gaps. Their differences between two substrates under one metal beat predicting none, though for electrons only narrowly without the gaps of over 5 eV, but those between two metals on one substrate didn't: they were 0.44 eV off against 0.38, though 70% of those measured at 0.2 eV or more had the right sign. The works were compared with those of 62 pairs, mostly from liquid drops on ceramics or glass and then raised by 28% (the median by which the solid metals' calculated surface energies exceed their liquids' measured surface tensions), and were 0.76 J/m² too high on average, most of all on nitrides, SiC and diamond, and their differences were worse than predicting none (1.04 against 0.54 J/m²). The dipole is unchecked. Where two metals' barriers were calculated to differ by 0.65 eV or more, the measured difference was typically a third of that, so a ranking of metals is the calculation's, and may not hold in real contacts. The 25 electron barriers that were calculated at 0.6 eV or less, with 1.5 eV or more for holes, were 0.5 eV too low on average. About a fifth of the library was added after this comparison: most of its magnets, ordered alloys and semimetals, every crystal of over 24 atoms, and those with Pr, Nd or a noble gas. Eleven electron barriers with those metals, seven of them Cr's, were then 0.77 eV off, or 0.43 without Cr on BN, which was 2.2 eV too low. Three more were stopped unfinished.", "properties": {"electron barrier": {"bar": "missed, with an error in a change of substrate of 0.63 eV, against a bar of 0.40 and 1.31 for predicting no change", "least_change_taken_as_resolved": "0.65 eV"}, "hole barrier": {"bar": "missed, with an error in a change of substrate of 0.80 eV, against a bar of 0.40 and 1.71 for predicting no change", "least_change_taken_as_resolved": "0.8 eV"}}, "failed": {"a barrier's change between two metals on one substrate": "an error of 0.44 eV, against a bar of 0.40 and 0.38 for predicting no change", "work of separation": "an error in a change of 1.04 J/m², against a bar of 0.45 and 0.54 for predicting no change"}}, "known_limit": "Against measurements of liquid metals on crystals with a gap, this method's works of separation did worse than predicting no change. They are those of ideal, clean faces, and can be many times the measured ones, above all on diamond, SiC and nitrides. Our DFT code often warns that a k-mesh, which is shifted off Γ, lacks the crystal's symmetry. For 107 bulk crystals with that warning, the HSE06 gaps were within 0.1 eV of VASP's. Its effect on the slabs is untested.", "warnings": ["Nothing tests how far the two crystals would react in time, or whether this interface could be grown. Other faces, endings or oxygen contents can give very different values."], "caution": "Some of these results are doubtful; see the notes after them.", "substrate": {"formula": "SrO2", "space_group": "I4/mmm", "lattice_lengths_A": [3.532, 3.532, 6.64], "face": "(001)", "cells_in_the_ending": 1, "outer_planes_before_relaxing": "O, Sr at 0.7 Å, O at 1.5 Å", "on_the_relaxed_bare_face": "each element's outermost atom lies at a depth of 0.0 Å for O and 0.8 Å for Sr", "hse06_gap_eV": 4.7, "r2scan_rvv10_gap_without_spin_orbit_coupling_eV": 3.46, "spin_orbit_coupling_included": true, "bare_ionisation_energy_eV": 5.97, "bare_electron_affinity_eV": 1.27}, "film": {"formula": "PtTe", "space_group": "R-3m", "lattice_lengths_A": [3.96, 3.96, 20.328], "face": "(0001)", "cells_in_the_ending": 1, "outer_planes_before_relaxing": "Te, Pt at 1.2 Å, Pt at 2.7 Å", "on_the_relaxed_bare_face": "each element's outermost atom lies at a depth of 0.0 Å for Te and 1.2 Å for Pt", "note": "The lattice lengths are the unstrained crystal's, and the bare levels the strained film's.", "bare_work_function_eV": 4.83}, "fit": "7 cells of PtTe(0001) on 8 of SrO₂(001), with [10-10] along [100], in 99.8 Å² and 200 atoms; the film is strained by +3.0% and +1.9% in the plane and −2.9% along its normal", "values": {"electron_barrier_eV": 3.85, "hole_barrier_eV": 0.86, "work_of_separation_J_per_m2": 0.52, "shortest_distance_across_A": 1.86, "interface_dipole_eV": -0.28}, "standard_errors": {}, "definitions": {"electron_barrier_eV": "The substrate's conduction edge less the Fermi level.", "hole_barrier_eV": "The Fermi level less the substrate's valence edge.", "work_of_separation_J_per_m2": "The energy to part the interface into two relaxed slabs, with the film still strained.", "shortest_distance_across_A": "The shortest distance between an atom of the substrate and one of the film.", "interface_dipole_eV": "How far joining raises the film's levels against the substrate's, from where a common vacuum level puts them."}, "search": ["the learned potential PET-MAD, with D3's dispersion, relaxed 32 placings, and has a work of separation of 0.57 J/m² for this one", "SrO₂ ends, before relaxing and in one cell of its face, in O, Sr at 0.7 Å, O at 1.5 Å", "PtTe ends, before relaxing and in one cell of its face, in Te, Pt at 1.2 Å, Pt at 2.7 Å"], "other_endings": [], "bonding": "shortest distance across 1.86 Å (Te–O, the film's atom first); contacts within 1.17 times their covalent radii and 0.7 Å of both atoms' shortest: Te–O 2.0 per nm² at 1.86 Å, Te–Sr 5.0 per nm² at 3.68–3.71 Å", "structure": {"cell_A": [[-7.063, 0.0, 0.0], [-3.532, -14.127, 0.0], [0.0, 0.0, 44.8]], "symbols": "O Sr O O Sr O O Sr O O Sr O O Sr O O Sr O O Sr O O Sr O O Sr O O Sr O O Sr O O Sr O O Sr O O Sr O O Sr O O Sr O O Sr O O Sr O O Sr O O Sr O O Sr O O Sr O O Sr O O Sr O O Sr O O Sr O O Sr O O Sr O O Sr O O Sr O O Sr O O Sr O O Sr O O Sr O O Sr O O Sr O O Sr O O Sr O O Sr O O Sr O O Sr O O Sr O O Sr O O Sr O O Sr O O Sr O O Sr O O Sr O Te Pt Pt Te Te Pt Pt Te Te Pt Pt Te Te Pt Pt Te Te Pt Pt Te Te Pt Pt Te Te Pt Pt Te Te Pt Pt Te Te Pt Pt Te Te Pt Pt Te Te Pt Pt Te Te Pt Pt Te Te Pt Pt Te Te Pt Pt Te", "substrate_atoms": 144, "positions_from_the_learned_potential_A": [[-3.54, -7.07, 6.77], [-5.3, -8.84, 7.57], [-3.53, -7.07, 8.28], [-5.31, -8.82, 10.12], [-7.07, -10.59, 10.87], [-5.3, -8.83, 11.61], [-7.06, -10.6, 13.43], [-5.3, -8.83, 14.18], [-7.06, -10.6, 14.93], [-5.3, -8.83, 16.75], [-7.06, -10.6, 17.5], [-5.3, -8.83, 18.25], [-7.06, -10.6, 20.07], [-5.3, -8.83, 20.82], [-7.0, -10.6, 21.56], [-5.34, -8.86, 23.41], [-7.13, -10.61, 24.24], [-5.08, -8.81, 24.88], [-3.54, -3.54, 6.77], [-5.3, -5.3, 7.57], [-3.53, -3.54, 8.28], [-5.31, -5.29, 10.12], [-7.07, -7.06, 10.87], [-5.3, -5.3, 11.61], [-7.06, -7.06, 13.43], [-5.3, -5.3, 14.18], [-7.06, -7.06, 14.93], [-5.3, -5.3, 16.75], [-7.06, -7.06, 17.5], [-5.3, -5.3, 18.25], [-7.06, -7.06, 20.07], [-5.3, -5.3, 20.84], [-7.03, -7.02, 21.56], [-5.32, -5.31, 23.43], [-7.09, -7.17, 24.16], [-5.3, -5.25, 24.92], [-3.54, -0.01, 6.77], [-5.3, -1.77, 7.57], [-3.53, -0.01, 8.28], [-5.31, -1.76, 10.12], [-7.07, -3.53, 10.87], [-5.3, -1.77, 11.61], [-7.06, -3.53, 13.43], [-5.3, -1.77, 14.18], [-7.06, -3.53, 14.93], [-5.3, -1.77, 16.75], [-7.06, -3.53, 17.5], [-5.3, -1.77, 18.25], [-7.06, -3.53, 20.07], [-5.29, -1.76, 20.82], [-7.06, -3.53, 21.56], [-5.29, -1.82, 23.41], [-7.08, -3.54, 24.14], [-5.32, -1.73, 24.89], [-7.07, -7.07, 6.77], [-8.83, -8.84, 7.57], [-7.07, -7.07, 8.28], [-8.84, -8.82, 10.12], [-3.54, -10.59, 10.87], [-8.83, -8.83, 11.61], [-3.53, -10.6, 13.43], [-8.83, -8.83, 14.18], [-3.53, -10.6, 14.93], [-8.83, -8.83, 16.75], [-3.53, -10.6, 17.5], [-8.83, -8.83, 18.25], [-3.53, -10.6, 20.07], [-8.81, -8.84, 21.02], [-3.57, -10.6, 21.54], [-8.87, -8.8, 23.5], [-3.49, -10.59, 23.97], [-7.76, -8.77, 26.03], [-7.07, -3.54, 6.77], [-1.77, -5.3, 7.57], [-7.07, -3.54, 8.28], [-1.78, -5.29, 10.12], [-3.54, -7.06, 10.87], [-1.77, -5.3, 11.61], [-3.53, -7.06, 13.43], [-1.77, -5.3, 14.18], [-3.53, -7.06, 14.93], [-1.77, -5.3, 16.75], [-3.53, -7.06, 17.5], [-1.77, -5.3, 18.25], [-3.53, -7.06, 20.07], [-1.76, -5.31, 20.83], [-3.55, -7.02, 21.55], [-1.77, -5.24, 23.41], [-3.5, -7.08, 24.03], [-1.78, -5.34, 24.9], [-0.0, -0.01, 6.77], [-1.77, -1.77, 7.57], [-0.0, -0.01, 8.28], [-1.78, -1.76, 10.12], [-3.54, -3.53, 10.87], [-1.77, -1.77, 11.61], [-3.53, -3.53, 13.43], [-1.77, -1.77, 14.18], [-3.53, -3.53, 14.93], [-1.77, -1.77, 16.75], [-3.53, -3.53, 17.5], [-1.77, -1.77, 18.25], [-3.53, -3.53, 20.07], [-1.77, -1.78, 20.84], [-3.53, -3.55, 21.56], [-1.78, -1.75, 23.42], [-3.54, -3.52, 24.14], [-1.78, -1.81, 24.91], [-3.54, -10.6, 6.77], [-5.3, -12.37, 7.57], [-3.53, -10.6, 8.28], [-5.31, -12.36, 10.12], [-7.07, -14.13, 10.87], [-5.3, -12.36, 11.61], [-3.53, 0.0, 13.43], [-5.3, -12.36, 14.18], [-3.53, 0.0, 14.93], [-5.3, -12.36, 16.75], [-3.53, 0.0, 17.5], [-5.3, -12.36, 18.25], [-3.53, 0.0, 20.07], [-5.3, -12.36, 20.82], [-3.5, -0.05, 21.56], [-5.34, -12.33, 23.41], [-7.09, -14.04, 24.14], [-5.09, -12.37, 24.87], [-7.07, -10.6, 6.77], [-8.83, -12.37, 7.57], [-7.07, -10.6, 8.28], [-8.84, -12.36, 10.12], [-3.54, -14.13, 10.87], [-8.83, -12.36, 11.61], [0.0, 0.0, 13.43], [-8.83, -12.36, 14.18], [0.0, 0.0, 14.93], [-8.83, -12.36, 16.75], [0.0, 0.0, 17.5], [-8.83, -12.36, 18.25], [0.0, 0.0, 20.07], [-8.81, -12.36, 21.02], [-0.02, -0.05, 21.55], [-8.87, -12.38, 23.5], [-10.56, -14.1, 24.04], [-7.77, -12.5, 26.03], [-1.58, -2.56, 38.03], [-0.39, -0.54, 36.87], [-6.26, -2.56, 35.42], [-5.07, -0.54, 34.23], [-0.38, -0.59, 31.53], [-6.25, -2.6, 30.32], [-1.53, -2.56, 28.86], [-0.34, -0.55, 27.67], [-5.11, -4.58, 38.03], [-3.92, -2.56, 36.87], [-2.73, -4.58, 35.42], [-1.54, -2.56, 34.23], [-3.92, -2.56, 31.52], [-2.72, -4.56, 30.32], [-5.06, -4.6, 28.87], [-3.86, -2.6, 27.69], [-5.11, -8.62, 38.03], [-3.92, -6.6, 36.87], [-2.73, -8.62, 35.42], [-8.6, -6.6, 34.23], [-3.91, -6.56, 31.53], [-2.74, -8.58, 30.35], [-5.03, -8.62, 28.87], [-3.87, -6.61, 27.68], [-8.64, -6.6, 38.03], [-7.45, -4.58, 36.87], [-6.26, -6.6, 35.42], [-5.07, -4.58, 34.23], [-7.45, -4.59, 31.52], [-6.25, -6.6, 30.33], [-8.61, -6.55, 28.89], [-7.39, -4.56, 27.69], [-5.11, -12.65, 38.03], [-3.92, -10.63, 36.87], [-9.79, -12.65, 35.42], [-8.6, -10.63, 34.23], [-3.9, -10.64, 31.52], [-9.81, -12.7, 30.35], [-5.03, -12.66, 28.87], [-3.87, -10.64, 27.67], [-8.64, -10.63, 38.03], [-7.45, -8.62, 36.87], [-6.26, -10.63, 35.42], [-5.07, -8.62, 34.23], [-7.44, -8.61, 31.52], [-6.24, -10.64, 30.35], [-8.65, -10.64, 28.98], [-7.45, -8.64, 27.88], [-5.11, -0.54, 38.03], [-7.45, -12.65, 36.87], [-2.73, -0.54, 35.42], [-5.07, -12.65, 34.23], [-7.45, -12.67, 31.52], [-2.71, -0.56, 30.32], [-5.08, -0.6, 28.88], [-7.46, -12.64, 27.87]], "relaxed_positions_A": [[-3.54, -7.07, 6.77], [-5.3, -8.84, 7.57], [-3.53, -7.07, 8.28], [-5.31, -8.82, 10.12], [-7.07, -10.59, 10.87], [-5.3, -8.83, 11.61], [-7.06, -10.6, 13.43], [-5.3, -8.83, 14.18], [-7.06, -10.6, 14.93], [-5.3, -8.83, 16.75], [-7.06, -10.6, 17.5], [-5.3, -8.83, 18.25], [-7.06, -10.6, 20.07], [-5.29, -8.83, 20.8], [-6.99, -10.6, 21.56], [-5.32, -8.86, 23.41], [-7.13, -10.6, 24.17], [-5.08, -8.81, 24.88], [-3.54, -3.54, 6.77], [-5.3, -5.3, 7.57], [-3.53, -3.54, 8.28], [-5.31, -5.29, 10.12], [-7.07, -7.06, 10.87], [-5.3, -5.3, 11.61], [-7.06, -7.06, 13.43], [-5.3, -5.3, 14.18], [-7.06, -7.06, 14.93], [-5.3, -5.3, 16.75], [-7.06, -7.06, 17.5], [-5.3, -5.3, 18.25], [-7.06, -7.06, 20.07], [-5.3, -5.29, 20.82], [-7.02, -7.02, 21.56], [-5.31, -5.31, 23.44], [-7.08, -7.15, 24.11], [-5.3, -5.25, 24.93], [-3.54, -0.01, 6.77], [-5.3, -1.77, 7.57], [-3.53, -0.01, 8.28], [-5.31, -1.76, 10.12], [-7.07, -3.53, 10.87], [-5.3, -1.77, 11.61], [-7.06, -3.53, 13.43], [-5.3, -1.77, 14.18], [-7.06, -3.53, 14.93], [-5.3, -1.77, 16.75], [-7.06, -3.53, 17.5], [-5.3, -1.77, 18.25], [-7.06, -3.53, 20.07], [-5.29, -1.76, 20.8], [-7.06, -3.53, 21.56], [-5.28, -1.81, 23.41], [-7.07, -3.54, 24.09], [-5.32, -1.72, 24.91], [-7.07, -7.07, 6.77], [-8.83, -8.84, 7.57], [-7.07, -7.07, 8.28], [-8.84, -8.82, 10.12], [-3.54, -10.59, 10.87], [-8.83, -8.83, 11.61], [-3.53, -10.6, 13.43], [-8.83, -8.83, 14.18], [-3.53, -10.6, 14.93], [-8.83, -8.83, 16.75], [-3.53, -10.6, 17.5], [-8.83, -8.83, 18.25], [-3.53, -10.6, 20.07], [-8.81, -8.84, 20.99], [-3.56, -10.6, 21.54], [-8.86, -8.82, 23.49], [-3.49, -10.6, 23.93], [-7.75, -8.76, 26.01], [-7.07, -3.54, 6.77], [-1.77, -5.3, 7.57], [-7.07, -3.54, 8.28], [-1.78, -5.29, 10.12], [-3.54, -7.06, 10.87], [-1.77, -5.3, 11.61], [-3.53, -7.06, 13.43], [-1.77, -5.3, 14.18], [-3.53, -7.06, 14.93], [-1.77, -5.3, 16.75], [-3.53, -7.06, 17.5], [-1.77, -5.3, 18.25], [-3.53, -7.06, 20.07], [-1.76, -5.31, 20.81], [-3.55, -7.02, 21.55], [-1.75, -5.26, 23.41], [-3.49, -7.09, 24.0], [-1.79, -5.35, 24.9], [-0.0, -0.01, 6.77], [-1.77, -1.77, 7.57], [-0.0, -0.01, 8.28], [-1.78, -1.76, 10.12], [-3.54, -3.53, 10.87], [-1.77, -1.77, 11.61], [-3.53, -3.53, 13.43], [-1.77, -1.77, 14.18], [-3.53, -3.53, 14.93], [-1.77, -1.77, 16.75], [-3.53, -3.53, 17.5], [-1.77, -1.77, 18.25], [-3.53, -3.53, 20.07], [-1.77, -1.78, 20.82], [-3.53, -3.54, 21.56], [-1.77, -1.76, 23.44], [-3.53, -3.53, 24.09], [-1.77, -1.83, 24.93], [-3.54, -10.6, 6.77], [-5.3, -12.37, 7.57], [-3.53, -10.6, 8.28], [-5.31, -12.36, 10.12], [-7.07, -14.13, 10.87], [-5.3, -12.36, 11.61], [-3.53, 0.0, 13.43], [-5.3, -12.36, 14.18], [-3.53, 0.0, 14.93], [-5.3, -12.36, 16.75], [-3.53, 0.0, 17.5], [-5.3, -12.36, 18.25], [-3.53, 0.0, 20.07], [-5.29, -12.37, 20.8], [-3.49, -0.05, 21.56], [-5.32, -12.34, 23.41], [-7.08, -14.05, 24.1], [-5.08, -12.39, 24.88], [-7.07, -10.6, 6.77], [-8.83, -12.37, 7.57], [-7.07, -10.6, 8.28], [-8.84, -12.36, 10.12], [-3.54, -14.13, 10.87], [-8.83, -12.36, 11.61], [0.0, 0.0, 13.43], [-8.83, -12.36, 14.18], [0.0, 0.0, 14.93], [-8.83, -12.36, 16.75], [0.0, 0.0, 17.5], [-8.83, -12.36, 18.25], [0.0, 0.0, 20.07], [-8.81, -12.36, 20.99], [-0.02, -0.05, 21.55], [-8.86, -12.38, 23.49], [-10.55, -14.1, 24.0], [-7.76, -12.47, 26.01], [-1.7, -2.5, 37.95], [-0.52, -0.48, 36.79], [-6.39, -2.5, 35.34], [-5.2, -0.48, 34.15], [-0.39, -0.61, 31.51], [-6.26, -2.6, 30.27], [-1.56, -2.55, 28.81], [-0.38, -0.53, 27.62], [-5.24, -4.51, 37.95], [-4.05, -2.5, 36.79], [-2.86, -4.52, 35.34], [-1.67, -2.5, 34.15], [-3.91, -2.56, 31.49], [-2.73, -4.55, 30.27], [-5.09, -4.59, 28.82], [-3.89, -2.57, 27.64], [-5.24, -8.55, 37.95], [-4.05, -6.53, 36.79], [-2.86, -8.55, 35.34], [-8.73, -6.53, 34.15], [-3.92, -6.55, 31.5], [-2.77, -8.57, 30.31], [-5.08, -8.61, 28.82], [-3.91, -6.6, 27.62], [-8.77, -6.53, 37.95], [-7.58, -4.51, 36.79], [-6.39, -6.53, 35.34], [-5.2, -4.51, 34.15], [-7.45, -4.6, 31.49], [-6.25, -6.59, 30.27], [-8.66, -6.55, 28.84], [-7.42, -4.57, 27.65], [-5.24, -12.59, 37.95], [-4.05, -10.57, 36.79], [-9.92, -12.59, 35.34], [-8.73, -10.57, 34.15], [-3.9, -10.65, 31.51], [-9.82, -12.71, 30.31], [-5.07, -12.65, 28.82], [-3.91, -10.63, 27.62], [-8.77, -10.57, 37.95], [-7.58, -8.55, 36.79], [-6.39, -10.57, 35.34], [-5.2, -8.55, 34.15], [-7.45, -8.61, 31.48], [-6.24, -10.64, 30.31], [-8.69, -10.63, 28.94], [-7.5, -8.63, 27.84], [-5.24, -0.48, 37.95], [-7.58, -12.59, 36.79], [-2.86, -0.48, 35.34], [-5.2, -12.59, 34.15], [-7.44, -12.68, 31.48], [-2.71, -0.56, 30.28], [-5.12, -0.59, 28.83], [-7.5, -12.62, 27.84]], "largest_force_eV_per_A": 0.016}, "notes_on_the_results": {"warnings": ["The slab of SrO₂ carries a field, by which its levels are put 0.12 eV higher at the interface than in its middle. The values are less sure for that.", "The joined cell has rearranged, moving an atom of O in SrO₂ by 1.6 Å, and another search could end elsewhere.", "The crystals have begun to react or mix, and the values include that. These atoms have lost at least half of their shortest bonds to their own crystal, and are bonded to the other: 2 O of SrO₂ (from O to Te)."]}, "run_times": ["structure search with the learned potential PET-MAD and D3 (200 atoms): 349 s on 16 vCPUs (AMD EPYC).", "r²SCAN+rVV10 potentials and edges of a bulk crystal in our DFT code (3 atoms): 7 s on 16 vCPUs (Intel Xeon).", "HSE06 band edges of a bulk crystal in our DFT code (3 atoms): 8 s on 16 vCPUs (Intel Xeon).", "r²SCAN+rVV10 relaxation of a slab in our DFT code, 3 runs (56 to 200 atoms): 114 to 1,143 s each on 16 vCPUs (Intel Xeon).", "r²SCAN+rVV10 single point of a slab in our DFT code, 3 runs (56 to 200 atoms): 54 to 1,290 s each on 16 vCPUs (Intel Xeon)."]}